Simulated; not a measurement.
{"series": "Wet etching by H₃O⁺ (hydrolysis), with 4 further water molecules: Si(OH)₃ bound to a bridging C", "what_changes": "the group that leaves", "about": "These values are gathered from the members' own records, and the series may have further members that aren't given here. A pair of members is compared in the methods that have both. The methods disagree on it if two put it in opposite orders, each by more than any stated margin, and it's otherwise too close to tell if one is within that margin. Signs are counted likewise. A percentage is null where the mean size is within the margin. Agreement between methods doesn't show that they're right.", "quantities": [{"quantity": "the free-energy barrier at 25 °C, in kJ/mol, as the largest rise from the separate reactants, their complex or an intermediate", "methods_and_checks": ["Each cluster is a free molecule, whose name gives the bond that breaks after a dash, or as atoms 1 and 2 of its SMILES, and one step's rate isn't a film's etch rate. The functionals' values are def2-TZVPD single points by PySCF 2.15.1, in SMD water unless another continuum is named, on B3LYP-D4's structures, which a learned potential proposed, and with B3LYP-D4's vibrations. Any CCSD(T) is Psi4 1.11's DLPNO, with MP2's correction to the basis limit and ωB97M-V's solvation. The separate reactants are the cluster alone, and the etchant with its waters, each at 1 mol/L but for water, which is pure. Every method's barrier is along the path whose top is the lowest found by ωB97M-V, though it may start from a minimum beside that path, and every method's highest free energy is on that same path, which needn't be the lowest by the other methods. These calculations missed their check against measurements. ωB97M-V's barriers are 13 kJ/mol (17%) off on average for molecules in water, and order 49 of 53 clearly different pairs rightly, but its differences are about as far off as the measured ones are large. Against films' etch rates it's 27 kJ/mol (30%) off for Si, Ge and their compounds, and 44 (54%) too low for metals' oxides. It orders only 24 of 35 clear pairs of films rightly, and wrongly makes nitride faster than silica in dilute HF, and Ge slower than Si in H₂O₂.", "H₃O⁺ has to stay beside the bond, and one of its own few waters attacks, so its barrier is probably higher than in a bath. ", "Water's own path also runs in such a bath, so a barrier above water's doesn't mean that this etchant slows the step."], "members": [{"member": "Si(OH)₃–CH₃", "note": "Dissociative. Its record lists a doubt.", "ωB97M-V": 167.6, "PBE0-D3(BJ)": 159.9, "r²SCAN-D4": 151.4, "LC-ωPBE-D3(BJ)": 169.0, "CCSD(T)": 175.5, "ωB97M-V in C-PCM": 165.4}, {"member": "Si(OH)₃–CH₂SiH₃", "note": "Direct.", "ωB97M-V": 160.7, "PBE0-D3(BJ)": 151.2, "r²SCAN-D4": 142.6, "LC-ωPBE-D3(BJ)": 162.3, "ωB97M-V in C-PCM": 156.8}], "agreement": {"margin": 4.0, "all methods": {"on_each_member's_sign": {"agree": 2, "disagree": 0}, "on_each_pair's_order": {"agree": 1, "disagree": 0}}, "PBE0-D3(BJ) against ωB97M-V": {"on_each_member's_sign": {"agree": 2, "disagree": 0}, "on_each_pair's_order": {"agree": 1, "disagree": 0}, "mean_difference": -8.6, "mean_absolute_difference_as_percent_of_the_mean_size": 5.2, "mean_absolute_difference_in_changes_between_members_as_percent_of_their_mean_size": 26.1}, "r²SCAN-D4 against ωB97M-V": {"on_each_member's_sign": {"agree": 2, "disagree": 0}, "on_each_pair's_order": {"agree": 1, "disagree": 0}, "mean_difference": -17.1, "mean_absolute_difference_as_percent_of_the_mean_size": 10.4, "mean_absolute_difference_in_changes_between_members_as_percent_of_their_mean_size": 27.5}, "LC-ωPBE-D3(BJ) against ωB97M-V": {"on_each_member's_sign": {"agree": 2, "disagree": 0}, "on_each_pair's_order": {"agree": 1, "disagree": 0}, "mean_difference": 1.5, "mean_absolute_difference_as_percent_of_the_mean_size": 0.9, "mean_absolute_difference_in_changes_between_members_as_percent_of_their_mean_size": 2.9}, "ωB97M-V in C-PCM against ωB97M-V": {"on_each_member's_sign": {"agree": 2, "disagree": 0}, "on_each_pair's_order": {"agree": 1, "disagree": 0}, "mean_difference": -3.05, "mean_absolute_difference_as_percent_of_the_mean_size": 1.9, "mean_absolute_difference_in_changes_between_members_as_percent_of_their_mean_size": 24.6}}}, {"quantity": "the path's highest free energy above the separate reactants at 25 °C, in kJ/mol", "methods_and_checks": ["Each cluster is a free molecule, whose name gives the bond that breaks after a dash, or as atoms 1 and 2 of its SMILES, and one step's rate isn't a film's etch rate. The functionals' values are def2-TZVPD single points by PySCF 2.15.1, in SMD water unless another continuum is named, on B3LYP-D4's structures, which a learned potential proposed, and with B3LYP-D4's vibrations. Any CCSD(T) is Psi4 1.11's DLPNO, with MP2's correction to the basis limit and ωB97M-V's solvation. The separate reactants are the cluster alone, and the etchant with its waters, each at 1 mol/L but for water, which is pure. Every method's barrier is along the path whose top is the lowest found by ωB97M-V, though it may start from a minimum beside that path, and every method's highest free energy is on that same path, which needn't be the lowest by the other methods. These calculations missed their check against measurements. ωB97M-V's barriers are 13 kJ/mol (17%) off on average for molecules in water, and order 49 of 53 clearly different pairs rightly, but its differences are about as far off as the measured ones are large. Against films' etch rates it's 27 kJ/mol (30%) off for Si, Ge and their compounds, and 44 (54%) too low for metals' oxides. It orders only 24 of 35 clear pairs of films rightly, and wrongly makes nitride faster than silica in dilute HF, and Ge slower than Si in H₂O₂.", "H₃O⁺ has to stay beside the bond, and one of its own few waters attacks, so its barrier is probably higher than in a bath. ", "Water's own path also runs in such a bath, so a barrier above water's doesn't mean that this etchant slows the step."], "members": [{"member": "Si(OH)₃–CH₃", "ωB97M-V": 167.6, "PBE0-D3(BJ)": 159.9, "r²SCAN-D4": 151.4, "LC-ωPBE-D3(BJ)": 169.0, "CCSD(T)": 175.5, "ωB97M-V in C-PCM": 165.4}, {"member": "Si(OH)₃–CH₂SiH₃", "ωB97M-V": 160.7, "PBE0-D3(BJ)": 151.2, "r²SCAN-D4": 142.6, "LC-ωPBE-D3(BJ)": 162.3, "ωB97M-V in C-PCM": 156.8}], "agreement": {"margin": 4.0, "all methods": {"on_each_member's_sign": {"agree": 2, "disagree": 0}, "on_each_pair's_order": {"agree": 1, "disagree": 0}}, "PBE0-D3(BJ) against ωB97M-V": {"on_each_member's_sign": {"agree": 2, "disagree": 0}, "on_each_pair's_order": {"agree": 1, "disagree": 0}, "mean_difference": -8.6, "mean_absolute_difference_as_percent_of_the_mean_size": 5.2, "mean_absolute_difference_in_changes_between_members_as_percent_of_their_mean_size": 26.1}, "r²SCAN-D4 against ωB97M-V": {"on_each_member's_sign": {"agree": 2, "disagree": 0}, "on_each_pair's_order": {"agree": 1, "disagree": 0}, "mean_difference": -17.1, "mean_absolute_difference_as_percent_of_the_mean_size": 10.4, "mean_absolute_difference_in_changes_between_members_as_percent_of_their_mean_size": 27.5}, "LC-ωPBE-D3(BJ) against ωB97M-V": {"on_each_member's_sign": {"agree": 2, "disagree": 0}, "on_each_pair's_order": {"agree": 1, "disagree": 0}, "mean_difference": 1.5, "mean_absolute_difference_as_percent_of_the_mean_size": 0.9, "mean_absolute_difference_in_changes_between_members_as_percent_of_their_mean_size": 2.9}, "ωB97M-V in C-PCM against ωB97M-V": {"on_each_member's_sign": {"agree": 2, "disagree": 0}, "on_each_pair's_order": {"agree": 1, "disagree": 0}, "mean_difference": -3.05, "mean_absolute_difference_as_percent_of_the_mean_size": 1.9, "mean_absolute_difference_in_changes_between_members_as_percent_of_their_mean_size": 24.6}}}]}